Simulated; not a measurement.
{"reaction": "TaF5 + SiF2 → Ta(SiF3)F4", "what": "Insertion in the gas: SiF2 inserts into the Ta–F bond.", "about": "One reaction of two uncharged molecules in the gas. The first is a precursor for atomic layer or chemical vapour deposition, a fragment of one or the product of its earlier exchanges, and the other a co-reactant, etchant, by-product or radical that it may meet. Such reactions run where doses overlap, and are only analogues of those on a surface. The reaction was listed by rule, so the same pair may react faster in another way, and its molecules may never have been made. Each is taken as a monomer, though some, such as BH3 and many of Al's, dimerise. Formulas show which atoms are joined, and no multiple bonds.", "method": {"program": "PySCF 2.15.1, in Gaussian basis sets with density fitting. Elements beyond Kr have scalar-relativistic core potentials, and lighter ones no relativity.", "search": "The learned potential OrbMol-v2 searched each molecule's shapes, conformers and spins. It sought the path from random guesses with the bonds half made, and by drawing the free molecules together, and followed each saddle down on both sides. Isomers of one complex are taken to interconvert freely.", "structures": "The lowest few forms of each molecule and the lowest path's saddles were relaxed in ωB97X-D3(BJ), in def2-TZVP with def2-SVP on C and H. So were that path's intermediates, and the reactants' complex and the deepest one where the potential binds them by over 34 kJ/mol, in one whole spin. That functional also gave the harmonic vibrations (by finite differences), the dipoles, the Mayer bond orders and the Hirshfeld charges, whose free atoms are spherical, spin-restricted Hartree–Fock ones.", "energies": "Single points on those structures in def2-TZVPD, with no counterpoise correction. ωB97M-V is the main method, and each molecule has the spin that is lowest in it. Open shells are unrestricted, and so is a singlet saddle, pair's complex or molecule with a partly filled d shell, where ωB97X-D3(BJ) finds that lower. Those states were tested for stability only in that functional, from which the others start. The d⁰ molecules of Cr, Ru and Os were tested too, unless a doubt says otherwise, but are taken as open shells only where all four functionals prefer that by 8 kJ/mol or more, since exact exchange favours it. Other singlet molecules are restricted and untested. r²SCAN has no exact exchange, and usually puts barriers too low. Spin–orbit coupling is left out, but for the levels of free O, OH and halogen atoms, which are from separate first-order PBE0 runs in our DFT code.", "CCSD(T)": "On restricted Hartree–Fock orbitals with a frozen core, in def2-TZVPP, plus MP2's change on going to def2-QZVPP. It isn't extrapolated to a complete basis. Transition metals' outer s and p shells, and the d shells of Ga to Br and In to I, are correlated in these valence bases with no counterpoise correction, which overbinds their saddles and complexes (by up to 26 kJ/mol, or 39%, in a few tests in MP2).", "thermal_terms": "Ideal gases at 1 bar, of rigid rotors with unscaled harmonic vibrations, each in one conformer. The entropy of modes under about 100 cm⁻¹ is damped by Grimme's formula. All the methods share these terms.", "rates": "Transition-state theory from the free reactants over each saddle, with Eckart's tunnelling. That is in series with their meeting, as hard spheres 5 Å across, and with the products' parting, by detailed balance with such a meeting (or for a single product, with its falling apart at kT/h). They're forward rates, in the limit of high pressure, with any complex in a steady state. An error of 10 kJ/mol changes one eightfold at 300 °C. The shared entropies' error can be tenfold too, and isn't in the spread."}, "known_errors": ["Against measurements on small molecules, ωB97M-V missed three of our five marks. Its reaction enthalpies are off by 7 kJ/mol on average (8%) in 27 cases with no transition metal, which passed, and by 20 (24%) in 14 with one, which missed. Its 16 rates of abstraction are off threefold on average, which passed. Its 12 other rates are off twentyfold, and their changes between like cases by 106%, which missed. The worst are its only two of transition metals: Ti(NMe2)4 with NH3 is ten million times too slow, for no known reason, and Fe(CO)4 with H2, which changes spin, 20,000 times too fast. Its 20 activation energies are off by 7 kJ/mol (42%), which missed. In that order CCSD(T), which lacks that Ti case, is off by 6%, 16%, elevenfold, eightfold and 21%. Four more cases have no calculated rate. Nearly all the rates are of silanes and germanes, and none is of Mo, W, Ru, Rh or Ir, nor of an exchange between centres, a silylation, an addition to an oxo or a transfer of O.", "In 47 random cases with a rate, most of them small, a separate search from other random starts gave one over ten times higher in 1 (2%), by 300,000 times, and over ten times lower in 2.", "DFT refines only the potential's lowest saddle for a stage, unless that fails. "], "molecules": {"TaF5": {"spin": "singlet", "reacting_bonds": ["Ta–F 1.85 Å, order 1.07"], "charges_e": ["Ta +1.04"], "dipole_D": 0.01, "symmetry_number": 6}, "SiF2": {"spin": "singlet", "dipole_D": 1.09, "symmetry_number": 2}, "Ta(SiF3)F4": {"spin": "singlet", "reacting_bonds": ["Ta–Si 2.63 Å, order 0.93", "Si–F 1.59 Å, order 1.16"], "charges_e": ["Ta +0.88", "Si +0.45"], "dipole_D": 2.06, "symmetry_number": 2}}, "the_parted_bond_in_the_product": "Ta–F 3.50 Å, order 0.02", "reaction_enthalpy_at_298_K_kJ_mol": {"ωB97M-V": -83.3, "PW6B95-D3(BJ)": -95.3, "PBE0-D3(BJ)": -106.6, "r²SCAN-D4": -108.7, "CCSD(T)": -95.4, "range": "25.4 kJ/mol, 26% of their mean size", "signs": "agree"}, "of_which_zero_point_kJ_mol": 7.9, "reaction_entropy_at_298_K_J_mol_K": -156.4, "ωB97M-V_reaction_free_energy_at_1_bar_kJ_mol": {"100 °C": -24.3, "200 °C": -7.8, "300 °C": 8.7, "400 °C": 25.0}, "paths": [{"whole_spin": "singlet", "tries": 64, "path": "The lowest found. A lower one may exist.", "stages": [{"no_barrier": "On the potential the free reactants can fall together into the product with no barrier. ωB97X-D3(BJ) single points at 22 places on that approach, from +0 to -135 kJ/mol over those molecules in their lowest spins, show none over 4 kJ/mol, though one between two of them wouldn't show, and that functional and basis tend to bind more than ωB97M-V does."}], "lowest_complexes_found": [{"what": "the reactants' complex", "enthalpy_over_the_free_reactants_at_298_K_kJ_mol": {"ωB97M-V": -66.3, "PW6B95-D3(BJ)": -62.2, "PBE0-D3(BJ)": -54.7, "r²SCAN-D4": -63.8, "range": "11.6 kJ/mol, 19% of their mean size", "signs": "agree"}, "entropy_at_298_K_J_mol_K": -160.7, "parting": ["Ta–F 2.09 Å, order 0.47"], "forming": ["Ta–Si 3.17 Å, order 0.05", "Si–F 1.88 Å, order 0.53"], "other_bonds_between_the_two": ["Ta–F 2.08 Å, order 0.47"], "charge_on_the_first_reactants_atoms_e": 0.0}]}], "rates": {"no_saddle": "The methods enter only by the reaction's free energy, so their agreement says nothing of the rate's error.", "°C": [100, 200, 300, 400], "log10_rate_constant_cm3_per_molecule_and_s": {"hard spheres": [-9.5, -9.5, -9.4, -9.4]}, "ωB97M-V_log10_chance_per_collision": [0.0, 0.0, 0.0, 0.0], "ωB97M-V_limited_at_300_°C_by": "the reactants' meeting, so this is only a ceiling, and the need to line up can make the real rate far lower"}, "doubts": ["A single product has to lose its energy in collisions, so at a reactor's low pressure the rate can be far lower, or the product may fall apart in another way."], "run_times": ["search over shapes, conformers and spins, with the learned potential OrbMol-v2, 3 runs (3 to 9 atoms): 10 to 27 s each on 4 vCPUs (AMD EPYC).", "ωB97X-D3(BJ) relaxations and vibrations, and single points in four functionals, in PySCF (6 atoms): 149 s on 8 vCPUs (AMD EPYC).", "ωB97X-D3(BJ) relaxations and vibrations, and single points in four functionals, in PySCF (3 atoms): 40 s on 4 vCPUs (AMD EPYC).", "ωB97X-D3(BJ) relaxations and vibrations, and single points in four functionals, in PySCF (9 atoms): 354 s on 16 vCPUs (AMD EPYC).", "search for a reaction's path, with the learned potential OrbMol-v2 (9 atoms): 237 s on 16 vCPUs (AMD EPYC).", "ωB97X-D3(BJ) single points along a path, in PySCF (9 atoms): 208 s on 16 vCPUs (AMD EPYC).", "ωB97X-D3(BJ) relaxation of a complex, its vibrations, and single points in four functionals, in PySCF (9 atoms): 442 s on 16 vCPUs (AMD EPYC).", "CCSD(T) in a triple-zeta basis, and MP2 in that and a quadruple-zeta one, in PySCF (6 atoms): 641 s on 8 vCPUs (AMD EPYC).", "CCSD(T) in a triple-zeta basis, and MP2 in that and a quadruple-zeta one, in PySCF (3 atoms): 43 s on 4 vCPUs (AMD EPYC).", "CCSD(T) in a triple-zeta basis, and MP2 in that and a quadruple-zeta one, in PySCF (9 atoms): 3,357 s on 16 vCPUs (AMD EPYC)."]}